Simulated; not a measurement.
{"material": "Fd-3m HfW₂(110) on Fm-3m Cs₂PbCl₆(110)", "family": "metals on semiconductors and insulators", "design": {"substrate": "Cs2PbCl6", "film": "HfW2", "fit": 1}, "method": "One abrupt interface between two stoichiometric slabs in vacuum, at 0 K, with the film strained to the substrate. Indices are on the axes of each space group's standard setting. Each crystal was relaxed beforehand in r²SCAN+rVV10 in VASP. The learned potential PET-MAD ranked its faces and endings, and with D3 chose the arrangement, and but for magnetic metals and some other magnets set the film's thinning and inner displacements and each slab's far face, which DFT holds as they are. r²SCAN+rVV10 in our DFT code (PAW, 480 eV, dipole correction) relaxed up to 6 Å on each side of the interface, and the same atoms of each slab alone, for up to three pairs of endings. The values are those of the pair with the highest work of separation less the cost of its two cuts, which is the potential's less what the bare slabs gain in DFT. Band edges are those of the unstrained bulk crystals in HSE06, plus any spin–orbit shift from r²SCAN in VASP, lined up by the atoms' potentials in each slab's middle, and followed to the interface along any field there.", "check_against_measurements": {"summary": "The barriers were compared with published measurements on 249 pairs, whatever face was measured and with a pair's two barriers related by its measured gap, and were 0.45 eV off for electrons and 0.53 for holes (root mean square), with the largest misses on wide gaps. Their differences between two substrates under one metal beat predicting none, though for electrons only narrowly without the gaps of over 5 eV, but those between two metals on one substrate didn't: they were 0.44 eV off against 0.38, though 70% of those measured at 0.2 eV or more had the right sign. The works were compared with those of 62 pairs, mostly from liquid drops on ceramics or glass and then raised by 28% (the median by which the solid metals' calculated surface energies exceed their liquids' measured surface tensions), and were 0.76 J/m² too high on average, most of all on nitrides, SiC and diamond, and their differences were worse than predicting none (1.04 against 0.54 J/m²). The dipole is unchecked. Where two metals' barriers were calculated to differ by 0.65 eV or more, the measured difference was typically a third of that, so a ranking of metals is the calculation's, and may not hold in real contacts. The 25 electron barriers that were calculated at 0.6 eV or less, with 1.5 eV or more for holes, were 0.5 eV too low on average. About a fifth of the library was added after this comparison: most of its magnets, ordered alloys and semimetals, every crystal of over 24 atoms, and those with Pr, Nd or a noble gas. Eleven electron barriers with those metals, seven of them Cr's, were then 0.77 eV off, or 0.43 without Cr on BN, which was 2.2 eV too low. Three more were stopped unfinished.", "properties": {"electron barrier": {"bar": "missed, with an error in a change of substrate of 0.63 eV, against a bar of 0.40 and 1.31 for predicting no change", "least_change_taken_as_resolved": "0.65 eV"}, "hole barrier": {"bar": "missed, with an error in a change of substrate of 0.80 eV, against a bar of 0.40 and 1.71 for predicting no change", "least_change_taken_as_resolved": "0.8 eV"}}, "failed": {"a barrier's change between two metals on one substrate": "an error of 0.44 eV, against a bar of 0.40 and 0.38 for predicting no change", "work of separation": "an error in a change of 1.04 J/m², against a bar of 0.45 and 0.54 for predicting no change"}}, "known_limit": "Against measurements of liquid metals on crystals with a gap, this method's works of separation did worse than predicting no change. They are those of ideal, clean faces, and can be many times the measured ones, above all on diamond, SiC and nitrides. Our DFT code often warns that a k-mesh, which is shifted off Γ, lacks the crystal's symmetry. For 107 bulk crystals with that warning, the HSE06 gaps were within 0.1 eV of VASP's. Its effect on the slabs is untested.", "warnings": ["Nothing tests how far the two crystals would react in time, or whether this interface could be grown. Other faces, endings or oxygen contents can give very different values."], "caution": "Some of these results are doubtful; see the notes after them.", "substrate": {"formula": "Cs2PbCl6", "space_group": "Fm-3m", "lattice_lengths_A": [10.377, 10.377, 10.377], "face": "(110)", "cells_in_the_ending": 1, "outer_planes_before_relaxing": "Cl₂, Cs₂PbCl₂ at 1.8 Å (the cut goes through a plane of Cl₄, and leaves it partly filled, with Cl₂)", "on_the_relaxed_bare_face": "each element's outermost atom lies at a depth of 0.0 Å for Cl, 1.7 Å for Pb and 1.8 Å for Cs", "hse06_gap_eV": 2.42, "r2scan_rvv10_gap_without_spin_orbit_coupling_eV": 1.59, "spin_orbit_coupling_included": true, "bare_ionisation_energy_eV": 8.32, "bare_electron_affinity_eV": 5.9}, "film": {"formula": "HfW2", "space_group": "Fd-3m", "lattice_lengths_A": [7.558, 7.558, 7.558], "face": "(110)", "cells_in_the_ending": 1, "outer_planes_before_relaxing": "W₂, Hf₂W₂ at 1.3 Å, W₂ at 2.7 Å", "on_the_relaxed_bare_face": "each element's outermost atom lies at a depth of 0.0 Å for W and 1.2 Å for Hf", "note": "The lattice lengths are the unstrained crystal's, and the bare levels the strained film's.", "bare_work_function_eV": 3.66}, "fit": "2 cells of HfW₂(110) on 1 of Cs₂PbCl₆(110), with [001] along [1-10], in 76.1 Å² and 105 atoms; the film is strained by −2.9% and −2.9% in the plane and +2.1% along its normal", "values": {"electron_barrier_eV": 0.35, "hole_barrier_eV": 2.07, "work_of_separation_J_per_m2": 1.99, "shortest_distance_across_A": 2.31, "interface_dipole_eV": -2.59}, "standard_errors": {"electron_barrier_eV": 0.05, "hole_barrier_eV": 0.05, "interface_dipole_eV": 0.3, "shortest_distance_across_A": 0.01}, "definitions": {"electron_barrier_eV": "The substrate's conduction edge less the Fermi level.", "hole_barrier_eV": "The Fermi level less the substrate's valence edge.", "work_of_separation_J_per_m2": "The energy to part the interface into two relaxed slabs, with the film still strained.", "shortest_distance_across_A": "The shortest distance between an atom of the substrate and one of the film.", "interface_dipole_eV": "How far joining raises the film's levels against the substrate's, from where a common vacuum level puts them.", "standard_errors": "Rough allowances for tied endings, a field in a slab, charge in r²SCAN's bands or a semimetal's gap on the k-mesh. They aren't statistical, and leave out the method's own error."}, "search": ["the learned potential PET-MAD, with D3's dispersion, relaxed 30 placings of 3 pairs of endings, and has a work of separation of 1.86 J/m² for this one", "Cs₂PbCl₆ ends, before relaxing and in one cell of its face, in Cl₂, Cs₂PbCl₂ at 1.8 Å (the cut goes through a plane of Cl₄, and leaves it partly filled, with Cl₂)", "HfW₂ ends, before relaxing and in one cell of its face, in W₂, Hf₂W₂ at 1.3 Å, W₂ at 2.7 Å"], "other_endings": ["in the same DFT with HfW₂ ending in W, Hf₂W₂ at 1.3 Å, W₂ at 2.7 Å (the cut goes through a plane of W₂, and leaves it partly filled, with W), which ranks 0.01 J/m² behind: electron barrier 0.26 eV, hole barrier 2.16 eV, dipole −2.00 eV and work of separation 2.00 J/m², with a bare work function of 4.16 eV for HfW₂ and W–Cl nearest across (its joined cell's furthest atom, of Cl, moved 1.30 Å; less sure, for charge in r²SCAN's own bands and a rearranged joined cell)", "another pair of endings ties with the first, in this ranking or in the potential's alone, so its values could have come first"], "bonding": "shortest distance across 2.31 Å (W–Cl, the film's atom first); contacts within 1.17 times their covalent radii and 0.7 Å of both atoms' shortest: W–Cl 6.6 per nm² at 2.31–2.91 Å, Hf–Cl 1.3 per nm² at 2.77 Å", "structure": {"cell_A": [[7.337, 0.0, 0.0], [0.0, 10.377, 0.0], [0.0, 0.0, 46.08]], "symbols": "Cl Cl Cs Cs Pb Cl Cl Cl Cl Cl Cl Cs Cs Pb Cl Cl Cl Cl Cl Cl Cs Cs Pb Cl Cl Cl Cl Cl Cl Cs Cs Pb Cl Cl Cl Cl Cl Cl Cs Cs Pb Cl Cl Cl Cl Hf Hf W W W W Hf Hf W W W W Hf Hf W W W W Hf Hf W W W W Hf Hf W W W W Hf Hf W W W W Hf Hf W W W W Hf Hf W W W W Hf Hf W W W W Hf Hf W W W W", "substrate_atoms": 45, "positions_from_the_learned_potential_A": [[5.48, 10.38, 6.54], [1.84, 10.37, 6.54], [3.67, 2.47, 8.38], [3.67, 7.9, 8.38], [7.33, 10.37, 8.24], [7.33, 7.83, 8.31], [7.33, 2.54, 8.31], [1.77, 10.37, 10.1], [5.56, 10.37, 10.1], [1.89, 5.19, 10.15], [5.44, 5.19, 10.14], [0.0, 7.78, 11.97], [0.0, 2.59, 11.97], [3.67, 5.19, 11.97], [3.67, 2.64, 11.97], [3.67, 7.73, 11.97], [5.47, 5.19, 13.77], [1.87, 5.19, 13.77], [5.54, 0.0, 13.84], [1.8, 0.0, 13.84], [3.67, 2.59, 15.64], [3.67, 7.78, 15.64], [0.0, 0.0, 15.64], [0.0, 7.83, 15.64], [0.0, 2.54, 15.64], [1.8, 0.0, 17.44], [5.54, 0.0, 17.44], [1.87, 5.19, 17.51], [5.47, 5.19, 17.51], [0.04, 7.78, 19.23], [7.31, 2.61, 19.17], [3.67, 5.18, 19.34], [3.61, 2.54, 19.33], [3.72, 7.8, 19.43], [5.56, 5.04, 21.26], [1.8, 5.2, 21.27], [5.67, 0.01, 21.99], [1.7, 10.04, 22.34], [3.51, 2.56, 22.64], [3.88, 7.57, 22.8], [7.16, 10.22, 24.15], [6.84, 7.39, 25.01], [0.61, 2.62, 25.02], [2.61, 7.52, 26.09], [3.98, 0.16, 25.07], [3.03, 2.37, 39.41], [1.11, 4.96, 39.41], [5.74, 6.26, 39.54], [5.74, 3.67, 39.54], [3.91, 4.96, 38.28], [0.24, 2.37, 38.28], [6.63, 4.96, 36.86], [4.84, 2.37, 36.86], [2.07, 3.67, 36.85], [2.07, 6.26, 36.85], [0.24, 2.37, 35.47], [3.9, 4.96, 35.47], [2.98, 2.37, 34.12], [1.15, 4.96, 34.12], [5.73, 6.26, 34.12], [5.74, 3.67, 34.12], [3.9, 4.96, 32.76], [0.23, 2.37, 32.76], [6.65, 4.97, 31.37], [4.83, 2.37, 31.37], [2.08, 3.67, 31.42], [2.07, 6.26, 31.41], [0.23, 2.36, 30.05], [3.9, 4.96, 29.99], [2.99, 2.33, 28.74], [1.12, 4.94, 28.76], [5.76, 6.26, 28.59], [5.77, 3.64, 28.55], [3.7, 4.95, 27.49], [0.46, 2.42, 27.38], [3.03, 7.56, 39.41], [1.11, 10.15, 39.41], [5.74, 1.07, 39.54], [5.74, 8.85, 39.54], [3.91, 10.15, 38.28], [0.24, 7.56, 38.28], [6.63, 10.15, 36.86], [4.84, 7.56, 36.86], [2.07, 8.85, 36.85], [2.07, 1.07, 36.85], [0.24, 7.56, 35.47], [3.9, 10.15, 35.47], [2.98, 7.56, 34.12], [1.15, 10.15, 34.12], [5.73, 1.07, 34.12], [5.74, 8.85, 34.12], [3.9, 10.15, 32.76], [0.23, 7.56, 32.76], [6.65, 10.15, 31.37], [4.83, 7.56, 31.37], [2.06, 8.85, 31.4], [2.07, 1.07, 31.42], [0.24, 7.56, 30.02], [3.92, 10.15, 30.04], [2.99, 7.6, 28.69], [1.15, 10.18, 28.71], [5.75, 1.07, 28.55], [5.75, 8.86, 28.57], [3.78, 10.2, 27.38], [0.32, 7.52, 27.3]], "relaxed_positions_A": [[5.48, 10.38, 6.54], [1.84, 10.37, 6.54], [3.67, 2.47, 8.38], [3.67, 7.9, 8.38], [7.33, 10.37, 8.24], [7.33, 7.83, 8.31], [7.33, 2.54, 8.31], [1.77, 10.37, 10.1], [5.56, 10.37, 10.1], [1.89, 5.19, 10.15], [5.44, 5.19, 10.14], [0.0, 7.78, 11.97], [0.0, 2.59, 11.97], [3.67, 5.19, 11.97], [3.67, 2.64, 11.97], [3.67, 7.73, 11.97], [5.47, 5.19, 13.77], [1.87, 5.19, 13.77], [5.54, 0.0, 13.84], [1.8, 0.0, 13.84], [3.67, 2.59, 15.64], [3.67, 7.78, 15.64], [0.0, 0.0, 15.64], [0.0, 7.83, 15.64], [0.0, 2.54, 15.64], [1.8, 0.0, 17.44], [5.54, 0.0, 17.44], [1.87, 5.19, 17.51], [5.47, 5.19, 17.51], [0.04, 7.72, 19.21], [7.32, 2.65, 19.22], [3.67, 5.18, 19.39], [3.63, 2.51, 19.47], [3.72, 7.87, 19.38], [5.63, 5.11, 21.34], [1.79, 5.28, 21.4], [5.69, 0.19, 22.12], [1.77, 10.26, 22.09], [3.6, 2.79, 22.83], [3.91, 7.68, 22.7], [7.41, 10.33, 24.04], [6.95, 7.48, 24.9], [0.5, 2.86, 24.94], [2.76, 6.78, 25.9], [3.67, 0.0, 24.98], [3.01, 2.38, 39.31], [1.09, 4.97, 39.31], [5.72, 6.27, 39.44], [5.72, 3.67, 39.44], [3.89, 4.97, 38.19], [0.22, 2.38, 38.18], [6.61, 4.97, 36.76], [4.82, 2.38, 36.76], [2.05, 3.68, 36.76], [2.05, 6.27, 36.76], [0.22, 2.38, 35.38], [3.88, 4.97, 35.38], [2.96, 2.38, 34.02], [1.13, 4.97, 34.03], [5.71, 6.27, 34.03], [5.72, 3.68, 34.02], [3.88, 4.97, 32.66], [0.21, 2.38, 32.66], [6.62, 4.98, 31.27], [4.81, 2.38, 31.26], [2.05, 3.68, 31.3], [2.05, 6.28, 31.29], [0.21, 2.37, 29.92], [3.88, 4.97, 29.9], [2.95, 2.37, 28.6], [1.11, 4.96, 28.63], [5.73, 6.27, 28.49], [5.73, 3.66, 28.48], [3.68, 5.04, 27.37], [0.38, 2.46, 27.27], [3.01, 7.57, 39.31], [1.09, 10.16, 39.31], [5.72, 1.08, 39.44], [5.72, 8.86, 39.44], [3.89, 10.16, 38.19], [0.22, 7.57, 38.18], [6.61, 10.16, 36.76], [4.82, 7.57, 36.76], [2.05, 8.86, 36.76], [2.05, 1.08, 36.76], [0.22, 7.57, 35.38], [3.88, 10.16, 35.38], [2.96, 7.57, 34.02], [1.13, 10.16, 34.03], [5.71, 1.08, 34.03], [5.72, 8.86, 34.02], [3.88, 10.16, 32.66], [0.21, 7.57, 32.66], [6.63, 10.16, 31.26], [4.81, 7.57, 31.26], [2.05, 8.87, 31.28], [2.05, 1.08, 31.3], [0.22, 7.58, 29.89], [3.89, 10.16, 29.92], [2.96, 7.6, 28.54], [1.13, 10.16, 28.56], [5.73, 1.09, 28.47], [5.72, 8.87, 28.48], [3.74, 10.24, 27.29], [0.26, 7.51, 27.22]], "largest_force_eV_per_A": 0.055}, "notes_on_the_results": {"warnings": ["Cs₂PbCl₆'s bare levels, and so the dipole, are those of its partly filled plane, and may be far from a real surface's. So may the line-up, where the crystals hardly bond.", "The joined cell has rearranged, moving an atom of Cl in Cs₂PbCl₆ by 3.9 Å, and another search could end elsewhere.", "The crystals have begun to react or mix, and the values include that. These atoms have lost at least half of their shortest bonds to their own crystal, and are bonded to the other: 2 Cl of Cs₂PbCl₆ (from Pb to W)."]}, "run_times": ["structure search with the learned potential PET-MAD and D3 (105 atoms): 285 s on 16 vCPUs (AMD EPYC).", "r²SCAN+rVV10 potentials and edges of a bulk crystal in our DFT code (9 atoms): 6 s on 16 vCPUs (AMD EPYC).", "HSE06 band edges of a bulk crystal in our DFT code (9 atoms): 17 s on 16 vCPUs (Intel Xeon).", "r²SCAN+rVV10 relaxation of a slab in our DFT code, 5 runs (45 to 105 atoms): 41 to 767 s each on 16 vCPUs (AMD EPYC).", "r²SCAN+rVV10 single point of a slab in our DFT code, 5 runs (45 to 105 atoms): 51 to 275 s each on 16 vCPUs (AMD EPYC)."]}